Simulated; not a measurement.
{"material": "R3m InSe(0001) on P6₃/mmc MoS₂(0001)", "family": "junctions of semiconductors and insulators", "design": {"substrate": "MoS2", "film": "InSe R3m", "fit": 1}, "method": "One abrupt interface between two stoichiometric slabs in vacuum, at 0 K, with the film strained to the substrate. Indices are on the axes of each space group's standard setting. Each crystal was relaxed beforehand in r²SCAN+rVV10 in VASP. The learned potential PET-MAD ranked its faces and endings, and with D3 chose the arrangement, and but for magnetic metals and some other magnets set the film's thinning and inner displacements and each slab's far face, which DFT holds as they are. r²SCAN+rVV10 in our DFT code (PAW, 480 eV, dipole correction) relaxed up to 6 Å on each side of the interface, and the same atoms of each slab alone, for up to three pairs of endings. The values are those of the pair with the highest work of separation less the cost of its two cuts, which is the potential's less what the bare slabs gain in DFT. Band edges are those of the unstrained bulk crystals in HSE06, plus any spin–orbit shift from r²SCAN in VASP, lined up by the atoms' potentials in each slab's middle, and followed to the interface along any field there.", "check_against_measurements": {"summary": "The valence offsets were compared with published measurements on 103 pairs, whatever face was measured, and the conduction offsets on 40, many of them derived from measured gaps. They were 0.91 and 0.93 eV off (root mean square). Half of the valence offsets were within 0.38 eV, but 19 missed by over 1 eV, and the worst by 3.9 eV. Sorted afterwards, those with a face that is said to be made neutral by a partly filled plane, or with a warning of a field, did no better than predicting no change, and those with a gap of over 6 eV were about 1.2 eV off. The work and the dipole are unchecked. About a fifth of the library was added after this comparison: most of its magnets, ordered alloys and semimetals, every crystal of over 24 atoms, and those with Pr, Nd or a noble gas.", "properties": {"valence offset": {"bar": "missed, with a mean error in a change of 0.92 eV, against a bar of 0.35 and 1.76 for predicting no change", "least_change_taken_as_resolved": "0.95 eV"}, "conduction offset": {"bar": "missed, with a mean error in a change of 0.70 eV, against a bar of 0.35 and 1.42 for predicting no change", "least_change_taken_as_resolved": "0.95 eV"}}}, "known_limit": "Our DFT code often warns that a k-mesh, which is shifted off Γ, lacks the crystal's symmetry. For 107 bulk crystals with that warning, the HSE06 gaps were within 0.1 eV of VASP's. Its effect on the slabs is untested.", "warnings": ["Nothing tests how far the two crystals would react in time, or whether this interface could be grown. Other faces, endings or oxygen contents can give very different values."], "substrate": {"formula": "MoS2", "space_group": "P6_3/mmc", "lattice_lengths_A": [3.175, 3.175, 12.402], "face": "(0001)", "cells_in_the_ending": 1, "outer_planes_before_relaxing": "S, Mo at 1.6 Å", "on_the_relaxed_bare_face": "each element's outermost atom lies at a depth of 0.0 Å for S and 1.6 Å for Mo", "hse06_gap_eV": 1.45, "r2scan_rvv10_gap_without_spin_orbit_coupling_eV": 1.01, "spin_orbit_coupling_included": true, "bare_ionisation_energy_eV": 5.73, "bare_electron_affinity_eV": 4.29}, "film": {"formula": "InSe", "space_group": "R3m", "lattice_lengths_A": [4.022, 4.022, 25.297], "face": "(0001)", "cells_in_the_ending": 1, "outer_planes_before_relaxing": "Se, In at 1.3 Å", "on_the_relaxed_bare_face": "each element's outermost atom lies at a depth of 0.0 Å for Se and 1.2 Å for In", "note": "The lattice lengths are the unstrained crystal's, and the bare levels the strained film's.", "hse06_gap_eV": 1.12, "r2scan_rvv10_gap_without_spin_orbit_coupling_eV": 0.8, "spin_orbit_coupling_included": true, "bare_ionisation_energy_eV": 5.75, "bare_electron_affinity_eV": 4.62}, "fit": "4 cells of InSe(0001) on 7 of MoS₂(0001), with [11-20] along [5-4-10], in 61.1 Å² and 132 atoms; the film is strained by +4.4% and +4.4% in the plane and −3.2% along its normal", "values": {"valence_offset_eV": 0.02, "conduction_offset_eV": -0.3, "work_of_separation_J_per_m2": 0.24, "shortest_distance_across_A": 3.38, "interface_dipole_eV": 0.03, "alignment": "between types I and II, as the two valence edges are nearly level"}, "standard_errors": {}, "definitions": {"valence_offset_eV": "The film's valence edge less the substrate's.", "conduction_offset_eV": "The film's conduction edge less the substrate's.", "work_of_separation_J_per_m2": "The energy to part the interface into two relaxed slabs, with the film still strained.", "shortest_distance_across_A": "The shortest distance between an atom of the substrate and one of the film.", "interface_dipole_eV": "How far joining raises the film's levels against the substrate's, from where a common vacuum level puts them."}, "search": ["the learned potential PET-MAD, with D3's dispersion, relaxed 32 placings, and has a work of separation of 0.28 J/m² for this one", "MoS₂ ends, before relaxing and in one cell of its face, in S, Mo at 1.6 Å", "InSe ends, before relaxing and in one cell of its face, in Se, In at 1.3 Å"], "other_endings": [], "bonding": "shortest distance across 3.38 Å (Se–S, the film's atom first); contacts within 1.17 times their covalent radii and 0.7 Å of both atoms' shortest: none", "structure": {"cell_A": [[-1.587, 8.248, 0.0], [-6.35, -5.499, 0.0], [0.0, 0.0, 60.48]], "symbols": "S Mo S S Mo S S Mo S S Mo S S Mo S S Mo S S Mo S S Mo S S Mo S S Mo S S Mo S S Mo S S Mo S S Mo S S Mo S S Mo S S Mo S S Mo S S Mo S S Mo S S Mo S S Mo S S Mo S S Mo S S Mo S S Mo S S Mo S S Mo S Se In In Se Se In In Se Se In In Se Se In In Se Se In In Se Se In In Se Se In In Se Se In In Se Se In In Se Se In In Se Se In In Se Se In In Se", "substrate_atoms": 84, "positions_from_the_learned_potential_A": [[-3.18, -1.83, 7.04], [-4.76, -0.92, 8.6], [-3.18, -1.83, 10.15], [-4.76, -0.92, 13.2], [-3.17, -1.83, 14.76], [-4.76, -0.92, 16.31], [-3.17, -1.83, 19.4], [-4.76, -0.92, 20.96], [-3.17, -1.83, 22.52], [-4.76, -0.92, 25.54], [-3.17, -1.83, 27.1], [-4.76, -0.92, 28.64], [-4.76, 0.92, 7.04], [-6.35, 1.83, 8.6], [-4.76, 0.92, 10.15], [-6.35, 1.83, 13.2], [-4.76, 0.92, 14.76], [-6.35, 1.83, 16.31], [-4.76, 0.92, 19.4], [-6.35, 1.83, 20.96], [-4.76, 0.92, 22.52], [-6.35, 1.83, 25.56], [-4.76, 0.92, 27.1], [-6.35, 1.83, 28.67], [-1.59, 0.92, 7.04], [-3.18, 1.83, 8.6], [-1.59, 0.92, 10.15], [-3.17, 1.83, 13.2], [-1.59, 0.92, 14.76], [-3.17, 1.83, 16.31], [-1.59, 0.92, 19.4], [-3.17, 1.83, 20.96], [-1.59, 0.92, 22.52], [-3.17, 1.84, 25.56], [-1.59, 0.92, 27.12], [-3.18, 1.83, 28.67], [-3.18, 3.67, 7.04], [-4.76, 4.58, 8.6], [-3.18, 3.67, 10.15], [-4.76, 4.58, 13.2], [-3.17, 3.67, 14.76], [-4.76, 4.58, 16.31], [-3.17, 3.67, 19.4], [-4.76, 4.58, 20.96], [-3.17, 3.67, 22.52], [-4.76, 4.58, 25.56], [-3.17, 3.67, 27.12], [-4.76, 4.59, 28.67], [-6.35, 3.67, 7.04], [-6.35, -3.67, 8.6], [-6.35, 3.67, 10.15], [-6.35, -3.67, 13.2], [-6.35, 3.67, 14.76], [-6.35, -3.67, 16.31], [-6.35, 3.67, 19.4], [-6.35, -3.67, 20.96], [-6.35, 3.67, 22.52], [-6.34, -3.67, 25.56], [-6.34, 3.66, 27.12], [-6.34, -3.66, 28.67], [-6.35, -1.83, 7.04], [-1.59, 4.58, 8.6], [-6.35, -1.83, 10.15], [-1.59, 4.58, 13.2], [-6.35, -1.83, 14.76], [-1.59, 4.58, 16.31], [-6.35, -1.83, 19.4], [-1.59, 4.58, 20.96], [-6.35, -1.83, 22.52], [-1.59, 4.58, 25.56], [-6.35, -1.84, 27.1], [-1.58, 4.58, 28.67], [-1.59, 6.42, 7.04], [-1.59, -0.92, 8.6], [-1.59, 6.42, 10.15], [-1.59, -0.92, 13.2], [-1.59, 6.42, 14.76], [-1.59, -0.92, 16.31], [-1.59, 6.42, 19.4], [-1.59, -0.92, 20.96], [-1.59, 6.42, 22.52], [-1.58, -0.91, 25.55], [-1.59, 6.41, 27.12], [-1.59, -0.91, 28.67], [-0.03, 0.07, 53.44], [-2.41, -0.39, 52.27], [-2.41, -0.39, 49.46], [-0.82, 4.19, 48.29], [-2.41, -0.39, 45.27], [-2.41, 6.02, 44.1], [-2.41, 6.03, 41.31], [-2.41, -0.39, 40.14], [-2.41, 6.02, 37.11], [-3.2, -2.68, 35.94], [-3.99, 1.45, 33.15], [-2.4, 6.02, 31.98], [-0.82, 4.19, 53.44], [-3.2, 3.74, 52.27], [-3.2, 3.73, 49.46], [-0.03, 0.07, 48.29], [-3.2, 3.73, 45.27], [-1.61, 1.9, 44.1], [-1.62, 1.9, 41.31], [-3.2, 3.73, 40.14], [-1.62, 1.9, 37.11], [-4.0, 1.44, 35.95], [-3.19, -2.69, 33.15], [-1.61, 1.9, 31.97], [-3.2, -2.68, 53.44], [-5.58, -3.14, 52.27], [-5.58, -3.14, 49.46], [-4.0, 1.44, 48.29], [-5.58, -3.14, 45.27], [-5.58, 3.27, 44.1], [-5.58, 3.28, 41.31], [-5.58, -3.14, 40.14], [-5.58, 3.27, 37.11], [-0.03, 0.06, 35.94], [-0.83, 4.19, 33.15], [-5.58, 3.28, 31.97], [-3.99, 1.44, 53.44], [-6.38, 0.99, 52.27], [-6.38, 0.98, 49.46], [-3.2, -2.68, 48.29], [-6.38, 0.98, 45.27], [-4.79, -0.85, 44.1], [-4.79, -0.85, 41.31], [-6.38, 0.98, 40.14], [-4.79, -0.85, 37.11], [-0.82, 4.19, 35.95], [-0.02, 0.07, 33.13], [-4.79, -0.84, 32.02]], "relaxed_positions_A": [[-3.18, -1.83, 7.04], [-4.76, -0.92, 8.6], [-3.18, -1.83, 10.15], [-4.76, -0.92, 13.2], [-3.17, -1.83, 14.76], [-4.76, -0.92, 16.31], [-3.17, -1.83, 19.4], [-4.76, -0.92, 20.96], [-3.17, -1.83, 22.52], [-4.76, -0.92, 25.54], [-3.17, -1.83, 27.1], [-4.76, -0.92, 28.64], [-4.76, 0.92, 7.04], [-6.35, 1.83, 8.6], [-4.76, 0.92, 10.15], [-6.35, 1.83, 13.2], [-4.76, 0.92, 14.76], [-6.35, 1.83, 16.31], [-4.76, 0.92, 19.4], [-6.35, 1.83, 20.96], [-4.76, 0.92, 22.52], [-6.35, 1.83, 25.56], [-4.76, 0.92, 27.1], [-6.35, 1.83, 28.67], [-1.59, 0.92, 7.04], [-3.18, 1.83, 8.6], [-1.59, 0.92, 10.15], [-3.17, 1.83, 13.2], [-1.59, 0.92, 14.76], [-3.17, 1.83, 16.31], [-1.59, 0.92, 19.4], [-3.17, 1.83, 20.96], [-1.59, 0.92, 22.52], [-3.17, 1.84, 25.56], [-1.59, 0.92, 27.12], [-3.18, 1.83, 28.67], [-3.18, 3.67, 7.04], [-4.76, 4.58, 8.6], [-3.18, 3.67, 10.15], [-4.76, 4.58, 13.2], [-3.17, 3.67, 14.76], [-4.76, 4.58, 16.31], [-3.17, 3.67, 19.4], [-4.76, 4.58, 20.96], [-3.17, 3.67, 22.52], [-4.76, 4.58, 25.56], [-3.17, 3.67, 27.12], [-4.76, 4.59, 28.67], [-6.35, 3.67, 7.04], [-6.35, -3.67, 8.6], [-6.35, 3.67, 10.15], [-6.35, -3.67, 13.2], [-6.35, 3.67, 14.76], [-6.35, -3.67, 16.31], [-6.35, 3.67, 19.4], [-6.35, -3.67, 20.96], [-6.35, 3.67, 22.52], [-6.34, -3.67, 25.56], [-6.34, 3.66, 27.12], [-6.34, -3.66, 28.67], [-6.35, -1.83, 7.04], [-1.59, 4.58, 8.6], [-6.35, -1.83, 10.15], [-1.59, 4.58, 13.2], [-6.35, -1.83, 14.76], [-1.59, 4.58, 16.31], [-6.35, -1.83, 19.4], [-1.59, 4.58, 20.96], [-6.35, -1.83, 22.52], [-1.59, 4.58, 25.56], [-6.35, -1.84, 27.1], [-1.58, 4.58, 28.67], [-1.59, 6.42, 7.04], [-1.59, -0.92, 8.6], [-1.59, 6.42, 10.15], [-1.59, -0.92, 13.2], [-1.59, 6.42, 14.76], [-1.59, -0.92, 16.31], [-1.59, 6.42, 19.4], [-1.59, -0.92, 20.96], [-1.59, 6.42, 22.52], [-1.58, -0.91, 25.55], [-1.59, 6.41, 27.12], [-1.59, -0.91, 28.67], [-0.03, 0.07, 53.44], [-2.41, -0.39, 52.27], [-2.41, -0.39, 49.46], [-0.82, 4.19, 48.29], [-2.41, -0.39, 45.27], [-2.41, 6.02, 44.1], [-2.41, 6.03, 41.31], [-2.41, -0.39, 40.14], [-2.41, 6.02, 37.11], [-3.2, -2.68, 35.94], [-3.99, 1.45, 33.15], [-2.4, 6.02, 31.98], [-0.82, 4.19, 53.44], [-3.2, 3.74, 52.27], [-3.2, 3.73, 49.46], [-0.03, 0.07, 48.29], [-3.2, 3.73, 45.27], [-1.61, 1.9, 44.1], [-1.62, 1.9, 41.31], [-3.2, 3.73, 40.14], [-1.62, 1.9, 37.11], [-4.0, 1.44, 35.95], [-3.19, -2.69, 33.15], [-1.61, 1.9, 31.97], [-3.2, -2.68, 53.44], [-5.58, -3.14, 52.27], [-5.58, -3.14, 49.46], [-4.0, 1.44, 48.29], [-5.58, -3.14, 45.27], [-5.58, 3.27, 44.1], [-5.58, 3.28, 41.31], [-5.58, -3.14, 40.14], [-5.58, 3.27, 37.11], [-0.03, 0.06, 35.94], [-0.83, 4.19, 33.15], [-5.58, 3.28, 31.97], [-3.99, 1.44, 53.44], [-6.38, 0.99, 52.27], [-6.38, 0.98, 49.46], [-3.2, -2.68, 48.29], [-6.38, 0.98, 45.27], [-4.79, -0.85, 44.1], [-4.79, -0.85, 41.31], [-6.38, 0.98, 40.14], [-4.79, -0.85, 37.11], [-0.82, 4.19, 35.95], [-0.02, 0.07, 33.13], [-4.79, -0.84, 32.02]], "largest_force_eV_per_A": 0.066}, "run_times": ["structure search with the learned potential PET-MAD and D3 (132 atoms): 157 s on 16 vCPUs (AMD EPYC).", "r²SCAN+rVV10 potentials and edges of a bulk crystal in our DFT code, 2 runs (4 to 6 atoms): 5 to 8 s each on 16 vCPUs (Intel Xeon).", "HSE06 band edges of a bulk crystal in our DFT code, 2 runs (4 to 6 atoms): 6 to 13 s each on 16 vCPUs (AMD EPYC).", "r²SCAN+rVV10 relaxation of a slab in our DFT code, 3 runs (48 to 132 atoms): 30 to 84 s each on 16 vCPUs (AMD EPYC, Intel Xeon).", "r²SCAN+rVV10 single point of a slab in our DFT code, 3 runs (48 to 132 atoms): 42 to 254 s each on 16 vCPUs (AMD EPYC)."]}